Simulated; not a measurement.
{"material": "F-43m NbRuSb(110) on Fd-3m MgRh₂O₄(110)", "family": "junctions of semiconductors and insulators", "design": {"substrate": "MgRh2O4", "film": "NbRuSb", "fit": 1}, "method": "One abrupt interface between two stoichiometric slabs in vacuum, at 0 K, with the film strained to the substrate. Indices are on the axes of each space group's standard setting. Each crystal was relaxed beforehand in r²SCAN+rVV10 in VASP. The learned potential PET-MAD ranked its faces and endings, and with D3 chose the arrangement, and but for magnetic metals and some other magnets set the film's thinning and inner displacements and each slab's far face, which DFT holds as they are. r²SCAN+rVV10 in our DFT code (PAW, 480 eV, dipole correction) relaxed up to 6 Å on each side of the interface, and the same atoms of each slab alone, for up to three pairs of endings. The values are those of the pair with the highest work of separation less the cost of its two cuts, which is the potential's less what the bare slabs gain in DFT. Band edges are those of the unstrained bulk crystals in HSE06, plus any spin–orbit shift from r²SCAN in VASP, lined up by the atoms' potentials in each slab's middle, and followed to the interface along any field there.", "check_against_measurements": {"summary": "The valence offsets were compared with published measurements on 103 pairs, whatever face was measured, and the conduction offsets on 40, many of them derived from measured gaps. They were 0.91 and 0.93 eV off (root mean square). Half of the valence offsets were within 0.38 eV, but 19 missed by over 1 eV, and the worst by 3.9 eV. Sorted afterwards, those with a face that is said to be made neutral by a partly filled plane, or with a warning of a field, did no better than predicting no change, and those with a gap of over 6 eV were about 1.2 eV off. The work and the dipole are unchecked. About a fifth of the library was added after this comparison: most of its magnets, ordered alloys and semimetals, every crystal of over 24 atoms, and those with Pr, Nd or a noble gas.", "properties": {"valence offset": {"bar": "missed, with a mean error in a change of 0.92 eV, against a bar of 0.35 and 1.76 for predicting no change", "least_change_taken_as_resolved": "0.95 eV"}, "conduction offset": {"bar": "missed, with a mean error in a change of 0.70 eV, against a bar of 0.35 and 1.42 for predicting no change", "least_change_taken_as_resolved": "0.95 eV"}}}, "known_limit": "Our DFT code often warns that a k-mesh, which is shifted off Γ, lacks the crystal's symmetry. For 107 bulk crystals with that warning, the HSE06 gaps were within 0.1 eV of VASP's. Its effect on the slabs is untested.", "warnings": ["Nothing tests how far the two crystals would react in time, or whether this interface could be grown. Other faces, endings or oxygen contents can give very different values."], "caution": "Some of these results are doubtful; see the notes after them.", "substrate": {"formula": "MgRh2O4", "space_group": "Fd-3m", "lattice_lengths_A": [8.526, 8.526, 8.526], "face": "(110)", "cells_in_the_ending": 1, "outer_planes_before_relaxing": "RhO₂, Mg₂Rh₂O₄ at 1.5 Å, Rh₂O₄ at 3.0 Å (the cut goes through a plane of Rh₂O₄, and leaves it partly filled, with RhO₂)", "on_the_relaxed_bare_face": "each element's outermost atom lies at a depth of 0.0 Å for Rh, 0.3 Å for O and 1.9 Å for Mg", "hse06_gap_eV": 3.12, "r2scan_rvv10_gap_without_spin_orbit_coupling_eV": 1.57, "spin_orbit_coupling_included": true, "bare_ionisation_energy_eV": 6.09, "bare_electron_affinity_eV": 2.97}, "film": {"formula": "NbRuSb", "space_group": "F-43m", "lattice_lengths_A": [6.15, 6.15, 6.15], "face": "(110)", "cells_in_the_ending": 1, "outer_planes_before_relaxing": "NbRuSb, NbRuSb at 2.2 Å", "on_the_relaxed_bare_face": "each element's outermost atom lies at a depth of 0.0 Å for Sb, 0.4 Å for Ru and 0.4 Å for Nb", "note": "The lattice lengths are the unstrained crystal's, and the bare levels the strained film's.", "hse06_gap_eV": 0.99, "r2scan_rvv10_gap_without_spin_orbit_coupling_eV": 0.56, "spin_orbit_coupling_included": true, "bare_ionisation_energy_eV": 4.67, "bare_electron_affinity_eV": 3.67}, "fit": "2 cells of NbRuSb(110) on 1 of MgRh₂O₄(110), with [001] along [1-10], in 51.4 Å² and 178 atoms; the film is strained by −2.0% and −2.0% in the plane and +2.1% along its normal", "values": {"valence_offset_eV": 1.14, "conduction_offset_eV": -0.99, "work_of_separation_J_per_m2": 3.23, "shortest_distance_across_A": 1.97, "interface_dipole_eV": -0.29, "alignment": "straddling (type I), with the lower conduction edge in NbRuSb and the higher valence edge in NbRuSb"}, "standard_errors": {"work_of_separation_J_per_m2": 0.12, "valence_offset_eV": 0.12, "conduction_offset_eV": 0.12, "interface_dipole_eV": 0.19, "shortest_distance_across_A": 0.03}, "definitions": {"valence_offset_eV": "The film's valence edge less the substrate's.", "conduction_offset_eV": "The film's conduction edge less the substrate's.", "work_of_separation_J_per_m2": "The energy to part the interface into two relaxed slabs, with the film still strained.", "shortest_distance_across_A": "The shortest distance between an atom of the substrate and one of the film.", "interface_dipole_eV": "How far joining raises the film's levels against the substrate's, from where a common vacuum level puts them.", "standard_errors": "Rough allowances for tied endings, a field in a slab, charge in r²SCAN's bands or a semimetal's gap on the k-mesh. They aren't statistical, and leave out the method's own error."}, "search": ["the learned potential PET-MAD, with D3's dispersion, relaxed 32 placings of 3 pairs of endings, and has a work of separation of 3.24 J/m² for this one", "MgRh₂O₄ ends, before relaxing and in one cell of its face, in RhO₂, Mg₂Rh₂O₄ at 1.5 Å, Rh₂O₄ at 3.0 Å (the cut goes through a plane of Rh₂O₄, and leaves it partly filled, with RhO₂)", "NbRuSb ends, before relaxing and in one cell of its face, in NbRuSb, NbRuSb at 2.2 Å"], "other_endings": ["in the same DFT with MgRh₂O₄ ending in RhO₂, Mg₂Rh₂O₄ at 1.6 Å (the cut goes through a plane of Rh₂O₄, and leaves it partly filled, with RhO₂), which ranks 0.07 J/m² behind: valence offset +0.90 eV, conduction offset −1.22 eV, dipole −0.66 eV and work of separation 2.99 J/m², with a bare ionisation energy of 6.23 eV for MgRh₂O₄ and Nb–O nearest across (its joined cell's furthest atom, of O, moved 0.34 Å; less sure, for next to no gap in the joined cell, states deep in a bare slab's gap and a rearranged bare slab)", "in the same DFT with MgRh₂O₄ ending in MgRhO₂, Rh₂O₄ at 1.5 Å (the cut goes through a plane of Mg₂Rh₂O₄, and leaves it partly filled, with MgRhO₂), which ranks 0.26 J/m² behind: valence offset +0.71 eV, conduction offset −1.41 eV, dipole −0.46 eV and work of separation 2.95 J/m², with a bare ionisation energy of 5.84 eV for MgRh₂O₄ and Nb–O nearest across (its joined cell's furthest atom, of Rh, moved 1.11 Å; less sure, for next to no gap in the joined cell, states deep in a bare slab's gap and a rearranged bare slab)", "another pair of endings ties with the first, in this ranking or in the potential's alone, so its values could have come first"], "bonding": "shortest distance across 1.97 Å (Nb–O, the film's atom first); contacts within 1.17 times their covalent radii and 0.7 Å of both atoms' shortest: Nb–O 7.8 per nm² at 1.97–2.16 Å, Ru–O 1.9 per nm² at 2.00 Å, Nb–Rh 3.9 per nm² at 2.63–2.80 Å, Sb–Rh 5.8 per nm² at 2.69–2.75 Å, Ru–Rh 7.8 per nm² at 2.81–3.23 Å, Ru–Mg 1.9 per nm² at 2.91 Å, Sb–Mg 1.9 per nm² at 3.19 Å", "structure": {"cell_A": [[6.029, 0.0, 0.0], [0.0, 8.526, 0.0], [0.0, 0.0, 61.44]], "symbols": "Rh O O Mg Mg Rh Rh O O O O O O Rh Rh O O Mg Mg Rh Rh O O O O O O Rh Rh O O Mg Mg Rh Rh O O O O O O Rh Rh O O Mg Mg Rh Rh O O O O O O Rh Rh O O Mg Mg Rh Rh O O O O O O Rh Rh O O Mg Mg Rh Rh O O O O O O Rh Rh O O Mg Mg Rh Rh O O O O O O Rh Rh O O Mg Mg Rh Rh O O O O O O Rh Nb Ru Sb Nb Ru Sb Nb Ru Sb Nb Ru Sb Nb Ru Sb Nb Ru Sb Nb Ru Sb Nb Ru Sb Nb Ru Sb Nb Ru Sb Nb Ru Sb Nb Ru Sb Nb Ru Sb Nb Ru Sb Nb Ru Sb Nb Ru Sb Nb Ru Sb Nb Ru Sb Nb Ru Sb Nb Ru Sb Nb Ru Sb Nb Ru Sb", "substrate_atoms": 112, "positions_from_the_learned_potential_A": [[0.0, 7.39, 6.86], [3.01, 5.52, 7.17], [0.0, 5.47, 7.06], [0.0, 2.53, 8.94], [3.02, 8.34, 8.68], [4.49, 5.33, 8.37], [1.54, 5.33, 8.37], [1.35, 7.44, 8.38], [1.63, 3.36, 8.52], [4.68, 7.44, 8.38], [4.4, 3.36, 8.52], [0.0, 5.39, 9.82], [3.02, 5.27, 9.82], [3.02, 3.23, 9.94], [0.0, 7.45, 9.92], [6.03, 0.96, 10.07], [3.02, 1.16, 10.07], [3.01, 6.36, 11.47], [0.0, 4.31, 11.48], [1.51, 1.06, 11.47], [4.52, 1.06, 11.47], [4.43, 3.11, 11.46], [4.64, 7.53, 11.43], [1.59, 3.11, 11.46], [1.39, 7.53, 11.44], [3.01, 1.15, 12.85], [0.0, 0.98, 12.85], [0.0, 7.46, 12.96], [3.01, 3.2, 12.96], [3.01, 5.25, 13.08], [0.0, 5.41, 13.08], [0.0, 2.13, 14.47], [3.01, 0.0, 14.47], [4.52, 5.33, 14.47], [1.51, 5.33, 14.47], [1.39, 7.38, 14.47], [1.62, 3.28, 14.47], [4.64, 7.38, 14.47], [4.41, 3.28, 14.47], [0.0, 5.41, 15.86], [3.01, 5.25, 15.86], [3.01, 3.2, 15.98], [0.0, 7.46, 15.98], [0.0, 0.98, 16.09], [3.01, 1.15, 16.09], [3.01, 6.39, 17.49], [0.0, 4.26, 17.49], [1.51, 1.07, 17.49], [4.52, 1.07, 17.49], [4.41, 3.12, 17.49], [4.64, 7.54, 17.49], [1.62, 3.12, 17.49], [1.39, 7.54, 17.49], [3.01, 1.15, 18.88], [0.0, 0.98, 18.88], [0.0, 7.46, 18.99], [3.01, 3.2, 18.99], [3.01, 5.25, 19.11], [0.0, 5.41, 19.11], [0.0, 2.13, 20.5], [3.01, 0.0, 20.5], [4.52, 5.33, 20.5], [1.51, 5.33, 20.5], [1.39, 7.38, 20.5], [1.62, 3.28, 20.5], [4.64, 7.38, 20.5], [4.41, 3.28, 20.5], [0.0, 5.41, 21.89], [3.01, 5.25, 21.89], [3.01, 3.2, 22.01], [0.0, 7.46, 22.01], [0.0, 0.98, 22.12], [3.01, 1.15, 22.12], [3.01, 6.39, 23.52], [0.0, 4.26, 23.52], [1.51, 1.07, 23.52], [4.52, 1.07, 23.52], [4.41, 3.12, 23.52], [4.64, 7.54, 23.52], [1.62, 3.12, 23.52], [1.39, 7.54, 23.52], [3.01, 1.15, 24.91], [0.0, 0.98, 24.91], [0.0, 7.46, 25.02], [3.01, 3.2, 25.02], [3.01, 5.25, 25.14], [0.0, 5.41, 25.14], [0.02, 2.16, 26.51], [3.0, 8.48, 26.49], [4.53, 5.33, 26.53], [1.5, 5.33, 26.53], [1.33, 7.37, 26.56], [1.65, 3.3, 26.52], [4.63, 7.37, 26.55], [4.44, 3.28, 26.5], [6.03, 5.42, 27.94], [3.02, 5.24, 27.91], [3.02, 3.21, 28.0], [0.02, 7.45, 28.09], [0.03, 0.94, 28.08], [3.0, 1.13, 28.05], [2.98, 6.37, 29.49], [0.03, 4.28, 29.55], [1.53, 1.16, 29.43], [4.52, 1.05, 29.39], [4.46, 3.07, 29.47], [4.61, 7.48, 29.86], [1.55, 3.14, 29.31], [1.51, 7.61, 29.41], [3.09, 1.31, 30.8], [5.98, 1.41, 30.63], [3.3, 4.84, 32.21], [4.64, 2.89, 54.29], [0.06, 0.76, 54.28], [1.72, 7.15, 54.58], [1.57, 0.76, 52.27], [3.12, 2.89, 52.21], [4.62, 0.75, 52.15], [4.6, 7.15, 49.97], [0.07, 0.75, 49.97], [1.61, 2.88, 50.02], [1.57, 0.75, 47.78], [3.07, 7.15, 47.78], [4.62, 0.75, 47.78], [4.59, 7.15, 45.56], [0.06, 0.75, 45.56], [1.61, 7.15, 45.56], [1.57, 0.75, 43.34], [3.07, 7.15, 43.34], [4.62, 0.75, 43.34], [4.59, 7.15, 41.12], [0.06, 0.75, 41.12], [1.61, 7.15, 41.12], [1.57, 0.75, 38.9], [3.07, 7.15, 38.9], [4.62, 0.75, 38.9], [4.58, 7.16, 36.68], [0.05, 0.75, 36.7], [1.6, 7.15, 36.71], [1.6, 0.7, 34.52], [3.09, 7.11, 34.48], [4.6, 0.76, 34.45], [4.73, 7.18, 31.87], [0.11, 0.66, 32.46], [1.7, 7.13, 32.16], [4.64, 7.15, 54.29], [0.06, 5.02, 54.28], [1.72, 2.89, 54.58], [1.57, 5.02, 52.27], [3.12, 7.15, 52.21], [4.62, 5.02, 52.15], [4.6, 2.89, 49.97], [0.07, 5.02, 49.97], [1.61, 7.15, 50.02], [1.57, 5.02, 47.78], [3.07, 2.88, 47.78], [4.62, 5.02, 47.78], [4.59, 2.88, 45.56], [0.06, 5.02, 45.56], [1.61, 2.88, 45.56], [1.57, 5.02, 43.34], [3.07, 2.88, 43.34], [4.62, 5.02, 43.34], [4.59, 2.88, 41.12], [0.06, 5.02, 41.12], [1.61, 2.88, 41.12], [1.57, 5.02, 38.9], [3.07, 2.88, 38.9], [4.62, 5.02, 38.9], [4.58, 2.88, 36.67], [0.07, 5.02, 36.72], [1.61, 2.88, 36.69], [1.57, 5.07, 34.53], [3.08, 2.93, 34.49], [4.68, 5.02, 34.51], [4.38, 2.58, 31.56], [0.02, 5.1, 32.3], [1.41, 2.96, 32.49]], "relaxed_positions_A": [[0.0, 7.39, 6.86], [3.01, 5.52, 7.17], [0.0, 5.47, 7.06], [0.0, 2.53, 8.94], [3.02, 8.34, 8.68], [4.49, 5.33, 8.37], [1.54, 5.33, 8.37], [1.35, 7.44, 8.38], [1.63, 3.36, 8.52], [4.68, 7.44, 8.38], [4.4, 3.36, 8.52], [0.0, 5.39, 9.82], [3.02, 5.27, 9.82], [3.02, 3.23, 9.94], [0.0, 7.45, 9.92], [6.03, 0.96, 10.07], [3.02, 1.16, 10.07], [3.01, 6.36, 11.47], [0.0, 4.31, 11.48], [1.51, 1.06, 11.47], [4.52, 1.06, 11.47], [4.43, 3.11, 11.46], [4.64, 7.53, 11.43], [1.59, 3.11, 11.46], [1.39, 7.53, 11.44], [3.01, 1.15, 12.85], [0.0, 0.98, 12.85], [0.0, 7.46, 12.96], [3.01, 3.2, 12.96], [3.01, 5.25, 13.08], [0.0, 5.41, 13.08], [0.0, 2.13, 14.47], [3.01, 0.0, 14.47], [4.52, 5.33, 14.47], [1.51, 5.33, 14.47], [1.39, 7.38, 14.47], [1.62, 3.28, 14.47], [4.64, 7.38, 14.47], [4.41, 3.28, 14.47], [0.0, 5.41, 15.86], [3.01, 5.25, 15.86], [3.01, 3.2, 15.98], [0.0, 7.46, 15.98], [0.0, 0.98, 16.09], [3.01, 1.15, 16.09], [3.01, 6.39, 17.49], [0.0, 4.26, 17.49], [1.51, 1.07, 17.49], [4.52, 1.07, 17.49], [4.41, 3.12, 17.49], [4.64, 7.54, 17.49], [1.62, 3.12, 17.49], [1.39, 7.54, 17.49], [3.01, 1.15, 18.88], [0.0, 0.98, 18.88], [0.0, 7.46, 18.99], [3.01, 3.2, 18.99], [3.01, 5.25, 19.11], [0.0, 5.41, 19.11], [0.0, 2.13, 20.5], [3.01, 0.0, 20.5], [4.52, 5.33, 20.5], [1.51, 5.33, 20.5], [1.39, 7.38, 20.5], [1.62, 3.28, 20.5], [4.64, 7.38, 20.5], [4.41, 3.28, 20.5], [0.0, 5.41, 21.89], [3.01, 5.25, 21.89], [3.01, 3.2, 22.01], [0.0, 7.46, 22.01], [0.0, 0.98, 22.12], [3.01, 1.15, 22.12], [3.01, 6.39, 23.52], [0.0, 4.26, 23.52], [1.51, 1.07, 23.52], [4.52, 1.07, 23.52], [4.41, 3.12, 23.52], [4.64, 7.54, 23.52], [1.62, 3.12, 23.52], [1.39, 7.54, 23.52], [3.01, 1.15, 24.91], [0.0, 0.98, 24.91], [0.0, 7.46, 25.02], [3.01, 3.2, 25.02], [3.01, 5.25, 25.14], [0.0, 5.41, 25.14], [0.02, 2.16, 26.52], [2.99, 8.49, 26.5], [4.53, 5.33, 26.53], [1.5, 5.33, 26.53], [1.33, 7.38, 26.56], [1.65, 3.3, 26.51], [4.62, 7.37, 26.53], [4.43, 3.29, 26.5], [6.02, 5.43, 27.93], [3.02, 5.24, 27.9], [3.01, 3.21, 28.02], [0.01, 7.46, 28.1], [0.01, 0.95, 28.09], [2.99, 1.14, 28.07], [2.96, 6.39, 29.46], [-0.01, 4.26, 29.51], [1.51, 1.16, 29.45], [4.51, 1.06, 29.42], [4.44, 3.07, 29.5], [4.62, 7.44, 29.85], [1.52, 3.14, 29.3], [1.5, 7.64, 29.4], [3.05, 1.32, 30.83], [5.98, 1.42, 30.66], [3.23, 4.91, 32.26], [4.72, 2.86, 54.34], [0.15, 0.73, 54.33], [1.8, 7.12, 54.63], [1.66, 0.73, 52.32], [3.2, 2.86, 52.26], [4.7, 0.73, 52.2], [4.68, 7.12, 50.02], [0.15, 0.72, 50.02], [1.7, 2.86, 50.06], [1.66, 0.73, 47.83], [3.16, 7.12, 47.83], [4.7, 0.73, 47.83], [4.67, 7.12, 45.61], [0.14, 0.72, 45.61], [1.69, 7.12, 45.61], [1.66, 0.73, 43.39], [3.16, 7.12, 43.39], [4.7, 0.73, 43.39], [4.67, 7.12, 41.17], [0.14, 0.72, 41.17], [1.69, 7.12, 41.17], [1.66, 0.73, 38.95], [3.16, 7.12, 38.95], [4.7, 0.73, 38.95], [4.67, 7.12, 36.72], [0.14, 0.72, 36.74], [1.7, 7.13, 36.75], [1.62, 0.66, 34.52], [3.13, 7.08, 34.5], [4.64, 0.73, 34.53], [4.77, 7.15, 31.84], [0.1, 0.64, 32.49], [1.66, 7.09, 32.3], [4.72, 7.12, 54.34], [0.15, 4.99, 54.33], [1.8, 2.86, 54.63], [1.66, 4.99, 52.32], [3.2, 7.12, 52.26], [4.7, 4.99, 52.2], [4.68, 2.86, 50.02], [0.15, 4.99, 50.02], [1.7, 7.12, 50.06], [1.66, 4.99, 47.83], [3.16, 2.86, 47.83], [4.7, 4.99, 47.83], [4.67, 2.86, 45.61], [0.14, 4.99, 45.61], [1.69, 2.86, 45.61], [1.66, 4.99, 43.39], [3.16, 2.86, 43.39], [4.7, 4.99, 43.39], [4.67, 2.86, 41.17], [0.14, 4.99, 41.17], [1.69, 2.86, 41.17], [1.66, 4.99, 38.95], [3.16, 2.86, 38.95], [4.7, 4.99, 38.95], [4.67, 2.85, 36.71], [0.15, 4.99, 36.76], [1.7, 2.85, 36.73], [1.61, 5.03, 34.55], [3.13, 2.91, 34.49], [4.71, 4.99, 34.57], [4.39, 2.55, 31.59], [0.01, 5.05, 32.31], [1.41, 2.93, 32.56]], "largest_force_eV_per_A": 0.073}, "notes_on_the_results": {"warnings": ["The slab of MgRh₂O₄ carries a field, by which its levels are put 0.26 eV higher at the interface than in its middle. The values are less sure for that.", "Alone, the slab of MgRh₂O₄ has states deep in its gap, as a face that isn't fully reconstructed does. Its bare levels, the dipole and the work may therefore be far from a real surface's, and so may the line-up where the crystals hardly bond.", "Alone, the slab of NbRuSb has states deep in its gap, as a face that isn't fully reconstructed does. Its bare levels, the dipole and the work may therefore be far from a real surface's, and so may the line-up where the crystals hardly bond.", "The joined cell has next to no gap in r²SCAN, so the offsets depend on how the states there are filled.", "The joined cell has rearranged, moving an atom of Rh in MgRh₂O₄ by 2.1 Å, and another search could end elsewhere.", "The crystals have begun to react or mix, and the values include that. These atoms have lost at least half of their shortest bonds to their own crystal, and are bonded to the other: 1 Rh of MgRh₂O₄ (from O to Sb)."]}, "run_times": ["structure search with the learned potential PET-MAD and D3 (178 atoms): 354 s on 16 vCPUs (Intel Xeon).", "r²SCAN+rVV10 potentials and edges of a bulk crystal in our DFT code, 2 runs (3 to 14 atoms): 6 to 7 s each on 16 vCPUs (AMD EPYC, Intel Xeon).", "HSE06 band edges of a bulk crystal in our DFT code, 2 runs (3 to 14 atoms): 9 to 12 s each on 16 vCPUs (AMD EPYC).", "r²SCAN+rVV10 relaxation of a slab in our DFT code, 7 runs (66 to 178 atoms): 95 to 1,301 s each on 16 vCPUs (AMD EPYC, Intel Xeon).", "r²SCAN+rVV10 single point of a slab in our DFT code, 7 runs (66 to 178 atoms): 50 to 604 s each on 16 vCPUs (AMD EPYC, Intel Xeon)."]}